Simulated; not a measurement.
{"formula": "InSAt", "space_group": "P2_1/c", "property": "Bader charges", "method": {"name": "r²SCAN+rVV10, with Bader's analysis of the density", "program": "our DFT code", "known_error": "In our tests on over 100 crystals, our DFT code's and VASP's mean charges of an element differed by 0.01 e in the median, and by about 0.3 e at most, in perchlorates, where our DFT code's match a calculation with all the electrons."}, "notes": ["A Bader charge is not an oxidation state: in a salt it's usually smaller, and in an alloy it also counts how the atoms share the space.", "Our own script averages the atoms' charges, and gives any maximum of the density on a bond between two like atoms of a non-metal or metalloid to those atoms.", "The values leave out spin–orbit coupling.", "The remaining notes are on the crystal's structure and ground state.", "Nearly all the compounds of At from which the hull is built are copies of like elements' compounds, so a missing competing phase is likelier than usual.", "Spin–orbit coupling, left out unless a result names it, is strong in At. In our r²SCAN tests it raised four astatides' formation energies by 0.2 eV per At atom, lowered KAtF₄'s by as much, and narrowed the astatides' gaps by up to 0.9 eV.", "The gap in r²SCAN+rVV10 is typically 20 to 30% too narrow, by our tests.", "With spin–orbit coupling a gap in r²SCAN+rVV10 is usually too narrow, so it needn't be nearer the real one than the gap without."], "structure": {"cell": {"a": 8.438, "b": 7.199, "c": 7.638, "beta": 118.55}, "sites": [["In", "4e", 0.0614, 0.188, 0.3942], ["S", "4e", 0.1306, 0.6543, 0.9289], ["At", "4e", 0.3613, 0.1056, 0.1545]], "relaxed_in": "r²SCAN+rVV10", "starting_structure": "a guess, made by putting other elements into another crystal's structure, with its cell estimated from like compounds, by learned potentials and a fit to DFT's volumes"}, "values": {"mean_charges_e": {"In": 1.23, "S": -0.89, "At": -0.34}, "mean_basin_volumes_Å3": {"In": 19.6, "S": 30.7, "At": 51.6}}, "ground_state": {"method": "r²SCAN+rVV10", "program": "our DFT code", "energy_above_hull_meV_per_atom": 27, "magnetic_order": "none"}, "run_times": {"this_property": ["Our DFT code, r²SCAN+rVV10 single point with Bader charges (12 atoms, 120 k-points): 12 s on 16 vCPUs (AMD EPYC)."]}}